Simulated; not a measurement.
{"series": "Diffusion of F as an interstitial along grain boundaries of RhAl (CsCl type)", "what_changes": "the boundary", "about": "These values are gathered from the members' own records, and the series may have further members that aren't given here. A pair of members is compared in the methods that have both. The methods disagree on it if two put it in opposite orders, each by more than any stated margin, and it's otherwise too close to tell if one is within that margin. Signs are counted likewise. A percentage is null where the mean size is within the margin. Agreement between methods doesn't show that they're right.", "quantities": [{"quantity": "migration barrier in the easiest direction, in eV", "methods_and_checks": ["r²SCAN forms and saddles in the DFT code, from a learned potential's search, with the other methods as single points on those structures, scaled to their own lattices. They're at 0 K, with one defect in a small periodic cell. Each migration barrier counts from the lowest state in its own cell, so a boundary that binds the mover can have a higher one than the crystal and still carry more. A migration barrier leaves out the cost of forming the defect. Antisites weren't sought beside a guest, while one of the host's own defects stands for any small group that was found with that atom less or more. Too few measurements could be compared to pass or fail our migration barriers in conducting compounds. The mean error of r²SCAN was 1.56 eV for 3 loosely measured activation energies of guests in films of TiN (205% of their size, with all of ours too high). Such measurements disagree widely, and a film may have open gaps between its grains."], "members": [{"member": "Σ3 (112)[1-10] symmetric tilt boundary", "r²SCAN": 1.23, "PBEsol": 1.15, "RPBE": 1.06}, {"member": "Σ5 (310)[001] symmetric tilt boundary", "r²SCAN": 0.91, "PBEsol": 0.78, "RPBE": 0.75}, {"member": "Σ3 (111)[1-10] symmetric tilt boundary", "r²SCAN": 1.07, "PBEsol": 0.9, "RPBE": 0.95}], "agreement": {"margin": 0.05, "all methods": {"on_each_member's_sign": {"agree": 3, "disagree": 0}, "on_each_pair's_order": {"agree": 3, "disagree": 0}}, "PBEsol against r²SCAN": {"on_each_member's_sign": {"agree": 3, "disagree": 0}, "on_each_pair's_order": {"agree": 3, "disagree": 0}, "mean_difference": -0.127, "mean_absolute_difference_as_percent_of_the_mean_size": 11.8, "mean_absolute_difference_in_changes_between_members_as_percent_of_their_mean_size": 28.1}, "RPBE against r²SCAN": {"on_each_member's_sign": {"agree": 3, "disagree": 0}, "on_each_pair's_order": {"agree": 3, "disagree": 0}, "mean_difference": -0.15, "mean_absolute_difference_as_percent_of_the_mean_size": 14.0, "mean_absolute_difference_in_changes_between_members_as_percent_of_their_mean_size": 15.6}}}, {"quantity": "segregation energy of the lowest state, in eV (negative where it's bound)", "methods_and_checks": ["r²SCAN forms and saddles in the DFT code, from a learned potential's search, with the other methods as single points on those structures, scaled to their own lattices. They're at 0 K, with one defect in a small periodic cell. Each migration barrier counts from the lowest state in its own cell, so a boundary that binds the mover can have a higher one than the crystal and still carry more. A migration barrier leaves out the cost of forming the defect. Antisites weren't sought beside a guest, while one of the host's own defects stands for any small group that was found with that atom less or more. Too few measurements could be compared to pass or fail our migration barriers in conducting compounds. The mean error of r²SCAN was 1.56 eV for 3 loosely measured activation energies of guests in films of TiN (205% of their size, with all of ours too high). Such measurements disagree widely, and a film may have open gaps between its grains. The perfect crystal's energy, from which a segregation energy counts, is corrected to a cell of 432 sites, by r²SCAN's change there, in every method. "], "members": [{"member": "Σ3 (112)[1-10] symmetric tilt boundary", "r²SCAN": -1.49, "PBEsol": -1.5, "RPBE": -1.36}, {"member": "Σ5 (310)[001] symmetric tilt boundary", "r²SCAN": -3.08, "PBEsol": -3.04, "RPBE": -2.82}, {"member": "Σ3 (111)[1-10] symmetric tilt boundary", "r²SCAN": -1.99, "PBEsol": -1.92, "RPBE": -1.86}], "agreement": {"margin": 0.05, "all methods": {"on_each_member's_sign": {"agree": 3, "disagree": 0}, "on_each_pair's_order": {"agree": 3, "disagree": 0}}, "PBEsol against r²SCAN": {"on_each_member's_sign": {"agree": 3, "disagree": 0}, "on_each_pair's_order": {"agree": 3, "disagree": 0}, "mean_difference": 0.0333, "mean_absolute_difference_as_percent_of_the_mean_size": 1.8, "mean_absolute_difference_in_changes_between_members_as_percent_of_their_mean_size": 5.0}, "RPBE against r²SCAN": {"on_each_member's_sign": {"agree": 3, "disagree": 0}, "on_each_pair's_order": {"agree": 3, "disagree": 0}, "mean_difference": 0.173, "mean_absolute_difference_as_percent_of_the_mean_size": 7.9, "mean_absolute_difference_in_changes_between_members_as_percent_of_their_mean_size": 8.2}}}, {"quantity": "migration barrier in the easiest direction less the perfect crystal's, in eV", "methods_and_checks": ["r²SCAN forms and saddles in the DFT code, from a learned potential's search, with the other methods as single points on those structures, scaled to their own lattices. They're at 0 K, with one defect in a small periodic cell. Each migration barrier counts from the lowest state in its own cell, so a boundary that binds the mover can have a higher one than the crystal and still carry more. A migration barrier leaves out the cost of forming the defect. Antisites weren't sought beside a guest, while one of the host's own defects stands for any small group that was found with that atom less or more. Too few measurements could be compared to pass or fail our migration barriers in conducting compounds. The mean error of r²SCAN was 1.56 eV for 3 loosely measured activation energies of guests in films of TiN (205% of their size, with all of ours too high). Such measurements disagree widely, and a film may have open gaps between its grains."], "members": [{"member": "Σ3 (112)[1-10] symmetric tilt boundary", "r²SCAN": 0.56, "PBEsol": 0.66, "RPBE": 0.53}, {"member": "Σ5 (310)[001] symmetric tilt boundary", "r²SCAN": 0.25, "PBEsol": 0.29, "RPBE": 0.22}, {"member": "Σ3 (111)[1-10] symmetric tilt boundary", "r²SCAN": 0.41, "PBEsol": 0.4, "RPBE": 0.41}], "agreement": {"margin": 0.05, "all methods": {"on_each_member's_sign": {"agree": 3, "disagree": 0}, "on_each_pair's_order": {"agree": 3, "disagree": 0}}, "PBEsol against r²SCAN": {"on_each_member's_sign": {"agree": 3, "disagree": 0}, "on_each_pair's_order": {"agree": 3, "disagree": 0}, "mean_difference": 0.0433, "mean_absolute_difference_as_percent_of_the_mean_size": 12.3, "mean_absolute_difference_in_changes_between_members_as_percent_of_their_mean_size": 35.5}, "RPBE against r²SCAN": {"on_each_member's_sign": {"agree": 3, "disagree": 0}, "on_each_pair's_order": {"agree": 3, "disagree": 0}, "mean_difference": -0.02, "mean_absolute_difference_as_percent_of_the_mean_size": 4.9, "mean_absolute_difference_in_changes_between_members_as_percent_of_their_mean_size": 9.7}}}, {"quantity": "activation energy of that mover's dilute flux in the easiest direction less the perfect crystal's, in eV (with the segregation energy counted)", "methods_and_checks": ["r²SCAN forms and saddles in the DFT code, from a learned potential's search, with the other methods as single points on those structures, scaled to their own lattices. They're at 0 K, with one defect in a small periodic cell. Each migration barrier counts from the lowest state in its own cell, so a boundary that binds the mover can have a higher one than the crystal and still carry more. A migration barrier leaves out the cost of forming the defect. Antisites weren't sought beside a guest, while one of the host's own defects stands for any small group that was found with that atom less or more. Too few measurements could be compared to pass or fail our migration barriers in conducting compounds. The mean error of r²SCAN was 1.56 eV for 3 loosely measured activation energies of guests in films of TiN (205% of their size, with all of ours too high). Such measurements disagree widely, and a film may have open gaps between its grains. The perfect crystal's energy, from which a segregation energy counts, is corrected to a cell of 432 sites, by r²SCAN's change there, in every method. "], "members": [{"member": "Σ3 (112)[1-10] symmetric tilt boundary", "r²SCAN": -0.93, "PBEsol": -0.85, "RPBE": -0.84}, {"member": "Σ5 (310)[001] symmetric tilt boundary", "r²SCAN": -2.83, "PBEsol": -2.75, "RPBE": -2.6}, {"member": "Σ3 (111)[1-10] symmetric tilt boundary", "r²SCAN": -1.58, "PBEsol": -1.52, "RPBE": -1.45}], "agreement": {"margin": 0.05, "all methods": {"on_each_member's_sign": {"agree": 3, "disagree": 0}, "on_each_pair's_order": {"agree": 3, "disagree": 0}}, "PBEsol against r²SCAN": {"on_each_member's_sign": {"agree": 3, "disagree": 0}, "on_each_pair's_order": {"agree": 3, "disagree": 0}, "mean_difference": 0.0733, "mean_absolute_difference_as_percent_of_the_mean_size": 4.1, "mean_absolute_difference_in_changes_between_members_as_percent_of_their_mean_size": 1.1}, "RPBE against r²SCAN": {"on_each_member's_sign": {"agree": 3, "disagree": 0}, "on_each_pair's_order": {"agree": 3, "disagree": 0}, "mean_difference": 0.15, "mean_absolute_difference_as_percent_of_the_mean_size": 8.4, "mean_absolute_difference_in_changes_between_members_as_percent_of_their_mean_size": 7.4}}}]}